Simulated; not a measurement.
{"material": "Fm-3m SrO(100) on Ia-3 Dy₂O₃(110)", "family": "junctions of semiconductors and insulators", "design": {"substrate": "Dy2O3", "film": "SrO", "fit": 1}, "method": "One abrupt interface between two stoichiometric slabs in vacuum, at 0 K, with the film strained to the substrate. Indices are on the axes of each space group's standard setting. Each crystal was relaxed beforehand in r²SCAN+rVV10 in VASP. The learned potential PET-MAD ranked its faces and endings, and with D3 chose the arrangement, and but for magnetic metals and some other magnets set the film's thinning and inner displacements and each slab's far face, which DFT holds as they are. r²SCAN+rVV10 in our DFT code (PAW, 480 eV, dipole correction) relaxed up to 6 Å on each side of the interface, and the same atoms of each slab alone, for up to three pairs of endings. The values are those of the pair with the highest work of separation less the cost of its two cuts, which is the potential's less what the bare slabs gain in DFT. Band edges are those of the unstrained bulk crystals in HSE06, plus any spin–orbit shift from r²SCAN in VASP, lined up by the atoms' potentials in each slab's middle, and followed to the interface along any field there.", "check_against_measurements": {"summary": "The valence offsets were compared with published measurements on 103 pairs, whatever face was measured, and the conduction offsets on 40, many of them derived from measured gaps. They were 0.91 and 0.93 eV off (root mean square). Half of the valence offsets were within 0.38 eV, but 19 missed by over 1 eV, and the worst by 3.9 eV. Sorted afterwards, those with a face that is said to be made neutral by a partly filled plane, or with a warning of a field, did no better than predicting no change, and those with a gap of over 6 eV were about 1.2 eV off. The work and the dipole are unchecked. About a fifth of the library was added after this comparison: most of its magnets, ordered alloys and semimetals, every crystal of over 24 atoms, and those with Pr, Nd or a noble gas.", "properties": {"valence offset": {"bar": "missed, with a mean error in a change of 0.92 eV, against a bar of 0.35 and 1.76 for predicting no change", "least_change_taken_as_resolved": "0.95 eV"}, "conduction offset": {"bar": "missed, with a mean error in a change of 0.70 eV, against a bar of 0.35 and 1.42 for predicting no change", "least_change_taken_as_resolved": "0.95 eV"}}}, "known_limit": "Where our DFT code holds a lanthanide's 4f shell in the core, it uses pslibrary's PAW files with an added f projector. That projector was set by agreement with VASP, so a repeat in VASP isn't wholly independent. Our DFT code often warns that a k-mesh, which is shifted off Γ, lacks the crystal's symmetry. For 107 bulk crystals with that warning, the HSE06 gaps were within 0.1 eV of VASP's. Its effect on the slabs is untested.", "warnings": ["The 4f electrons of Dy are held in the core, as for a trivalent atom, by pslibrary's PAW files with an added f projector that was set by agreement with VASP.", "Only those faces of Dy₂O₃ that have small cells were tried, so it may have one of lower energy.", "Nothing tests how far the two crystals would react in time, or whether this interface could be grown. Other faces, endings or oxygen contents can give very different values."], "substrate": {"formula": "Dy2O3", "space_group": "Ia-3", "lattice_lengths_A": [10.57, 10.57, 10.57], "face": "(110)", "cells_in_the_ending": 1, "outer_planes_before_relaxing": "Dy₃O₃, DyO₃ at 0.4 Å, DyO₃ at 1.9 Å, Dy₃O₂ at 2.2 Å", "on_the_relaxed_bare_face": "each element's outermost atom lies at a depth of 0.0 Å for O and 0.0 Å for Dy", "hse06_gap_eV": 5.49, "r2scan_rvv10_gap_without_spin_orbit_coupling_eV": 4.43, "spin_orbit_coupling_included": true, "bare_ionisation_energy_eV": 5.86, "bare_electron_affinity_eV": 0.37}, "film": {"formula": "SrO", "space_group": "Fm-3m", "lattice_lengths_A": [5.149, 5.149, 5.149], "face": "(100)", "cells_in_the_ending": 1, "outer_planes_before_relaxing": "SrO, SrO at 2.6 Å", "on_the_relaxed_bare_face": "each element's outermost atom lies at a depth of 0.0 Å for Sr and 0.1 Å for O", "note": "The lattice lengths are the unstrained crystal's, and the bare levels the strained film's.", "hse06_gap_eV": 4.77, "r2scan_rvv10_gap_without_spin_orbit_coupling_eV": 3.75, "spin_orbit_coupling_included": true, "bare_ionisation_energy_eV": 4.75, "bare_electron_affinity_eV": -0.02}, "fit": "12 cells of SrO(100) on 2 of Dy₂O₃(110), with [010] along [001], in 158.0 Å² and 368 atoms; the film is strained by +2.6% and −3.2% in the plane and +0.5% along its normal", "values": {"valence_offset_eV": 0.71, "conduction_offset_eV": -0.01, "work_of_separation_J_per_m2": 0.79, "shortest_distance_across_A": 2.26, "interface_dipole_eV": -0.4, "alignment": "between types I and II, as the two conduction edges are nearly level"}, "standard_errors": {}, "definitions": {"valence_offset_eV": "The film's valence edge less the substrate's.", "conduction_offset_eV": "The film's conduction edge less the substrate's.", "work_of_separation_J_per_m2": "The energy to part the interface into two relaxed slabs, with the film still strained.", "shortest_distance_across_A": "The shortest distance between an atom of the substrate and one of the film.", "interface_dipole_eV": "How far joining raises the film's levels against the substrate's, from where a common vacuum level puts them."}, "search": ["the learned potential PET-MAD, with D3's dispersion, relaxed 32 placings of 2 pairs of endings, and has a work of separation of 0.81 J/m² for this one", "Dy₂O₃ ends, before relaxing and in one cell of its face, in Dy₃O₃, DyO₃ at 0.4 Å, DyO₃ at 1.9 Å, Dy₃O₂ at 2.2 Å", "SrO ends, before relaxing and in one cell of its face, in SrO, SrO at 2.6 Å", "the potential has no spin, and was given Y in place of Dy"], "other_endings": ["in the same DFT with Dy₂O₃ ending in DyO₃, Dy₃O₂ at 0.4 Å, O at 0.6 Å, Dy₃O₃ at 2.1 Å, which ranks 0.04 J/m² behind: valence offset +0.84 eV, conduction offset +0.12 eV, dipole −0.47 eV and work of separation 0.75 J/m², with a bare ionisation energy of 6.06 eV for Dy₂O₃ and O–Dy nearest across (its joined cell's furthest atom, of Sr, moved 0.49 Å)"], "bonding": "shortest distance across 2.26 Å (O–Dy, the film's atom first); contacts within 1.17 times their covalent radii and 0.7 Å of both atoms' shortest: O–Dy 3.2 per nm² at 2.26–2.83 Å, Sr–O 5.1 per nm² at 2.53–2.94 Å, Sr–Dy 1.9 per nm² at 3.07–3.28 Å", "structure": {"cell_A": [[6.102, 8.63, 0.0], [-12.205, 8.63, 0.0], [0.0, 0.0, 50.4]], "symbols": "O Dy O O Dy Dy O O Dy O Dy O O O Dy Dy O O O Dy O Dy O O Dy Dy O O Dy O Dy O O O Dy Dy O O O Dy O Dy O O Dy Dy O O Dy O Dy O O O Dy Dy O O O Dy O Dy O O Dy Dy O O Dy O Dy O O O Dy Dy O O O Dy O Dy O O Dy Dy O O Dy O Dy O O O Dy Dy O O O Dy O Dy O O Dy Dy O O Dy O Dy O O O Dy Dy O O O Dy O Dy O O Dy Dy O O Dy O Dy O O O Dy Dy O O O Dy O Dy O O Dy Dy O O Dy O Dy O O O Dy Dy O O O Dy O Dy O O Dy Dy O O Dy O Dy O O O Dy Dy O O O Dy O Dy O O Dy Dy O O Dy O Dy O O O Dy Dy O O O Dy Sr O Sr O Sr O Sr O Sr O Sr O Sr O Sr O Sr O Sr O Sr O Sr O Sr O Sr O Sr O Sr O Sr O Sr O Sr O Sr O Sr O Sr O Sr O Sr O Sr O Sr O Sr O Sr O Sr O Sr O Sr O Sr O Sr O Sr O Sr O Sr O Sr O Sr O Sr O Sr O Sr O Sr O Sr O Sr O Sr O Sr O Sr O Sr O Sr O Sr O Sr O Sr O Sr O Sr O Sr O Sr O Sr O Sr O Sr O Sr O Sr O Sr O Sr O Sr O Sr O Sr O Sr O Sr O Sr O Sr O Sr O Sr O Sr O Sr O Sr O Sr O Sr O Sr O Sr O Sr O Sr O Sr O Sr O Sr O", "substrate_atoms": 200, "positions_from_the_learned_potential_A": [[0.85, 4.25, 7.58], [-7.9, 8.84, 7.76], [-8.38, 10.96, 7.64], [-5.56, 14.55, 7.8], [1.54, 2.22, 7.94], [4.6, 6.52, 7.97], [2.44, 6.97, 7.84], [-3.71, 10.58, 8.15], [-1.24, 4.16, 8.12], [-9.94, 8.65, 8.19], [1.72, 5.34, 9.29], [5.24, 7.82, 9.53], [-6.96, 9.44, 9.59], [-8.17, 13.85, 9.57], [-7.8, 11.62, 9.68], [-1.71, 7.25, 9.6], [-5.61, 12.01, 9.82], [2.08, 3.1, 9.86], [-0.47, 5.39, 9.82], [-4.74, 9.89, 9.93], [-0.73, 8.53, 11.24], [4.37, 6.62, 11.36], [2.05, 6.43, 11.31], [-0.46, 2.31, 11.5], [-1.51, 4.32, 11.58], [-7.63, 8.63, 11.59], [-5.63, 14.96, 11.64], [-8.16, 10.84, 11.81], [-10.47, 10.65, 11.81], [-5.36, 8.7, 11.9], [-1.33, 7.41, 13.2], [-5.63, 11.86, 13.28], [-8.16, 14.2, 13.29], [-0.47, 5.25, 13.37], [1.72, 5.67, 13.44], [-4.38, 9.99, 13.44], [2.05, 3.46, 13.52], [0.85, 7.83, 13.6], [-11.35, 9.44, 13.61], [-7.82, 12.01, 13.68], [3.9, 8.62, 14.99], [-4.77, 13.08, 15.07], [-2.32, 6.71, 15.08], [-8.43, 10.47, 15.22], [4.58, 6.47, 15.31], [1.53, 2.16, 15.31], [-0.73, 2.48, 15.4], [2.32, 6.24, 15.54], [1.72, 8.49, 15.55], [-6.95, 12.95, 15.63], [-4.38, 9.57, 16.94], [2.2, 3.51, 17.02], [-0.85, 5.11, 17.03], [-11.21, 9.49, 17.1], [-1.72, 7.27, 17.18], [-7.82, 11.59, 17.18], [0.47, 7.7, 17.26], [5.11, 7.37, 17.34], [-6.58, 9.72, 17.35], [1.33, 5.53, 17.42], [-6.83, 12.86, 18.73], [1.33, 2.3, 18.81], [-4.05, 10.74, 18.82], [2.58, 6.61, 18.96], [-7.63, 8.63, 19.05], [-1.53, 4.32, 19.05], [-8.68, 10.65, 19.14], [-2.05, 6.52, 19.28], [-7.43, 14.96, 19.29], [0.73, 4.4, 19.37], [-7.42, 11.76, 20.7], [0.45, 7.53, 20.75], [-11.2, 9.87, 20.78], [-6.57, 9.58, 20.83], [-4.41, 9.99, 20.9], [1.77, 5.66, 20.88], [5.13, 7.77, 21.04], [-5.22, 12.2, 21.14], [-8.27, 13.79, 21.13], [-1.76, 7.68, 21.11], [0.91, 4.28, 22.44], [-7.75, 8.79, 22.6], [-8.4, 11.03, 22.55], [-5.38, 14.84, 22.83], [-10.64, 10.78, 22.83], [4.59, 6.56, 22.96], [2.31, 6.78, 22.86], [-3.79, 10.55, 23.0], [-1.35, 4.11, 23.01], [-9.93, 8.68, 23.15], [1.72, 5.15, 24.25], [5.34, 8.03, 24.65], [-6.82, 9.52, 24.46], [-8.2, 13.81, 24.58], [-7.75, 11.65, 24.66], [-1.84, 7.07, 24.45], [-5.52, 11.98, 24.82], [-10.04, 11.68, 24.79], [-0.46, 5.39, 24.73], [-4.71, 9.76, 24.75], [-2.2, 12.88, 7.58], [1.26, 8.84, 7.76], [0.77, 10.96, 7.64], [-2.51, 5.92, 7.8], [-1.51, 10.85, 7.94], [-4.55, 6.52, 7.97], [-6.71, 6.97, 7.84], [-0.66, 1.95, 8.15], [-4.29, 12.79, 8.12], [-0.79, 8.65, 8.19], [-7.43, 5.34, 9.29], [-3.91, 7.82, 9.53], [2.19, 9.44, 9.59], [-5.12, 5.22, 9.57], [1.35, 11.62, 9.68], [-4.76, 15.88, 9.6], [-2.56, 3.38, 9.82], [-0.97, 11.73, 9.86], [-3.52, 14.02, 9.82], [-1.69, 1.25, 9.93], [-9.89, 8.53, 11.24], [-4.78, 6.62, 11.36], [-7.1, 6.43, 11.31], [-3.51, 10.94, 11.5], [-4.56, 12.95, 11.58], [1.52, 8.63, 11.59], [-2.58, 6.33, 11.64], [1.0, 10.84, 11.81], [-1.32, 10.65, 11.81], [3.79, 8.7, 11.9], [-10.48, 7.41, 13.2], [-2.58, 3.23, 13.28], [-5.11, 5.57, 13.29], [-3.53, 13.88, 13.37], [-7.43, 5.67, 13.44], [-1.33, 1.36, 13.44], [-1.0, 12.09, 13.52], [-8.3, 7.83, 13.6], [-2.2, 9.44, 13.61], [-4.77, 3.38, 13.68], [-5.25, 8.62, 14.99], [-1.72, 4.45, 15.07], [-5.38, 15.34, 15.08], [0.73, 10.47, 15.22], [-4.58, 6.47, 15.31], [-1.53, 10.79, 15.31], [-3.78, 11.11, 15.4], [-6.83, 6.24, 15.54], [-7.43, 8.49, 15.55], [-3.9, 4.32, 15.63], [-1.33, 0.94, 16.94], [-0.85, 12.14, 17.02], [-3.9, 13.74, 17.03], [-2.05, 9.49, 17.1], [-4.77, 15.9, 17.18], [1.33, 11.59, 17.18], [-8.68, 7.7, 17.26], [-4.05, 7.37, 17.34], [2.58, 9.72, 17.35], [-1.72, 14.16, 17.42], [-3.78, 4.23, 18.73], [-1.72, 10.93, 18.81], [-1.0, 2.11, 18.82], [-6.58, 6.61, 18.96], [1.53, 8.63, 19.05], [-4.58, 12.95, 19.05], [0.47, 10.65, 19.14], [-5.11, 15.15, 19.28], [-4.38, 6.33, 19.29], [-2.32, 13.03, 19.37], [1.73, 11.72, 20.65], [-8.68, 7.55, 20.77], [-2.07, 9.85, 20.75], [2.57, 9.53, 20.87], [-1.31, 1.33, 20.91], [-7.45, 5.67, 20.92], [-4.07, 7.76, 21.01], [-2.19, 3.5, 21.05], [-5.27, 5.08, 21.07], [-4.77, 16.31, 21.16], [-2.21, 12.93, 22.52], [1.29, 8.69, 22.54], [0.64, 10.93, 22.45], [-2.36, 6.11, 22.65], [-1.6, 10.75, 22.77], [-4.65, 6.39, 22.83], [-6.84, 6.76, 22.89], [-0.74, 1.93, 23.04], [-4.39, 12.88, 23.17], [-0.93, 8.55, 23.19], [-1.29, 13.78, 24.41], [-3.93, 7.71, 24.49], [2.08, 9.35, 24.54], [-5.18, 5.01, 24.48], [1.17, 11.47, 24.43], [-4.71, 16.09, 24.64], [-2.76, 3.33, 24.48], [-1.08, 11.58, 24.76], [-3.34, 14.38, 24.89], [4.12, 9.92, 24.81], [-5.1, 7.09, 42.82], [-7.14, 8.52, 42.75], [-7.14, 8.53, 40.26], [-5.11, 7.09, 40.26], [-5.1, 7.09, 37.68], [-7.14, 8.53, 37.68], [-7.14, 8.53, 35.09], [-5.1, 7.09, 35.09], [-5.1, 7.09, 32.51], [-7.14, 8.53, 32.51], [-7.14, 8.48, 29.88], [-5.06, 7.11, 29.98], [-5.13, 7.04, 26.84], [-7.11, 8.49, 27.49], [-5.61, 10.69, 42.82], [-7.65, 12.12, 42.75], [-7.64, 12.13, 40.26], [-5.61, 10.69, 40.26], [-5.61, 10.69, 37.68], [-7.65, 12.13, 37.68], [-7.65, 12.13, 35.09], [-5.61, 10.69, 35.09], [-5.61, 10.69, 32.51], [-7.65, 12.13, 32.51], [-7.65, 12.13, 29.96], [-5.63, 10.68, 29.97], [-5.67, 10.76, 27.53], [-7.74, 11.98, 27.12], [-2.05, 11.41, 42.82], [-4.09, 12.84, 42.75], [-4.09, 12.85, 40.26], [-2.06, 11.41, 40.26], [-2.05, 11.41, 37.68], [-4.09, 12.85, 37.68], [-4.09, 12.85, 35.09], [-2.05, 11.41, 35.09], [-2.05, 11.41, 32.51], [-4.09, 12.85, 32.51], [-4.1, 12.86, 29.94], [-2.05, 11.38, 29.92], [-2.03, 11.47, 27.11], [-4.19, 12.86, 27.6], [-8.66, 6.37, 42.82], [-10.7, 7.81, 42.75], [-10.7, 7.82, 40.26], [-8.67, 6.37, 40.26], [-8.66, 6.37, 37.68], [-10.7, 7.81, 37.68], [-10.7, 7.81, 35.09], [-8.66, 6.37, 35.09], [-8.66, 6.37, 32.51], [-10.7, 7.81, 32.51], [-10.71, 7.75, 29.99], [-8.69, 6.37, 29.94], [-8.79, 6.31, 27.36], [-10.66, 7.85, 26.87], [-9.17, 9.97, 42.82], [1.0, 2.77, 42.75], [1.0, 2.78, 40.26], [-9.17, 9.97, 40.26], [-9.17, 9.97, 37.68], [1.0, 2.78, 37.68], [1.0, 2.78, 35.09], [-9.17, 9.97, 35.09], [-9.17, 9.97, 32.51], [1.0, 2.78, 32.51], [0.96, 2.77, 29.93], [-9.2, 9.93, 29.88], [-9.25, 9.96, 27.27], [0.88, 2.71, 27.57], [2.52, 4.93, 42.82], [0.49, 6.37, 42.75], [0.49, 6.38, 40.26], [2.52, 4.93, 40.26], [2.52, 4.93, 37.68], [0.49, 6.37, 37.68], [0.49, 6.37, 35.09], [2.52, 4.93, 35.09], [2.52, 4.93, 32.51], [0.49, 6.37, 32.51], [0.5, 6.36, 29.92], [2.52, 4.89, 29.93], [2.53, 4.88, 27.44], [0.52, 6.46, 27.43], [-6.12, 14.28, 42.82], [4.05, 7.09, 42.75], [4.05, 7.1, 40.26], [-6.12, 14.28, 40.26], [-6.12, 14.28, 37.68], [4.05, 7.09, 37.68], [4.05, 7.09, 35.09], [-6.12, 14.28, 35.09], [-6.12, 14.28, 32.51], [4.05, 7.09, 32.51], [4.04, 7.05, 29.92], [-6.14, 14.26, 30.04], [-6.28, 14.05, 26.79], [4.04, 6.95, 27.54], [-0.53, 0.62, 42.82], [-2.56, 2.05, 42.75], [-2.56, 2.06, 40.26], [-0.53, 0.62, 40.26], [-0.53, 0.62, 37.68], [-2.56, 2.06, 37.68], [-2.56, 2.06, 35.09], [-0.53, 0.62, 35.09], [-0.53, 0.62, 32.51], [-2.56, 2.06, 32.51], [-2.52, 2.05, 29.88], [-0.52, 0.56, 29.95], [-0.47, 0.42, 27.49], [-2.4, 1.86, 27.04], [-1.04, 4.22, 42.82], [-3.07, 5.65, 42.75], [-3.07, 5.66, 40.26], [-1.04, 4.21, 40.26], [-1.04, 4.22, 37.68], [-3.07, 5.65, 37.68], [-3.07, 5.65, 35.09], [-1.04, 4.22, 35.09], [-1.04, 4.22, 32.51], [-3.07, 5.65, 32.51], [-3.05, 5.69, 29.88], [-1.08, 4.22, 29.96], [-0.97, 4.27, 26.99], [-2.93, 5.88, 27.35], [-1.54, 7.81, 42.82], [-3.58, 9.24, 42.75], [-3.58, 9.25, 40.26], [-1.55, 7.81, 40.26], [-1.54, 7.81, 37.68], [-3.58, 9.25, 37.68], [-3.58, 9.25, 35.09], [-1.54, 7.81, 35.09], [-1.54, 7.81, 32.51], [-3.58, 9.25, 32.51], [-3.62, 9.26, 29.97], [-1.55, 7.87, 29.91], [-1.5, 7.93, 27.55], [-3.67, 9.47, 26.85], [2.02, 8.53, 42.82], [-0.02, 9.96, 42.75], [-0.02, 9.97, 40.26], [2.01, 8.53, 40.26], [2.02, 8.53, 37.68], [-0.02, 9.97, 37.68], [-0.02, 9.97, 35.09], [2.02, 8.53, 35.09], [2.02, 8.53, 32.51], [-0.02, 9.97, 32.51], [0.03, 10.04, 29.9], [2.04, 8.58, 29.93], [2.0, 8.48, 27.17], [0.12, 10.12, 27.44], [-4.59, 3.5, 42.82], [-6.63, 4.93, 42.75], [-6.63, 4.94, 40.26], [-4.6, 3.49, 40.26], [-4.6, 3.5, 37.68], [-6.63, 4.93, 37.68], [-6.63, 4.93, 35.09], [-4.6, 3.5, 35.09], [-4.6, 3.5, 32.51], [-6.63, 4.93, 32.51], [-6.64, 4.99, 29.86], [-4.55, 3.55, 29.82], [-4.53, 3.63, 27.41], [-6.68, 5.0, 27.21]], "relaxed_positions_A": [[0.85, 4.25, 7.58], [-7.9, 8.84, 7.76], [-8.38, 10.96, 7.64], [-5.56, 14.55, 7.8], [1.54, 2.22, 7.94], [4.6, 6.52, 7.97], [2.44, 6.97, 7.84], [-3.71, 10.58, 8.15], [-1.24, 4.16, 8.12], [-9.94, 8.65, 8.19], [1.72, 5.34, 9.29], [5.24, 7.82, 9.53], [-6.96, 9.44, 9.59], [-8.17, 13.85, 9.57], [-7.8, 11.62, 9.68], [-1.71, 7.25, 9.6], [-5.61, 12.01, 9.82], [2.08, 3.1, 9.86], [-0.47, 5.39, 9.82], [-4.74, 9.89, 9.93], [-0.73, 8.53, 11.24], [4.37, 6.62, 11.36], [2.05, 6.43, 11.31], [-0.46, 2.31, 11.5], [-1.51, 4.32, 11.58], [-7.63, 8.63, 11.59], [-5.63, 14.96, 11.64], [-8.16, 10.84, 11.81], [-10.47, 10.65, 11.81], [-5.36, 8.7, 11.9], [-1.33, 7.41, 13.2], [-5.63, 11.86, 13.28], [-8.16, 14.2, 13.29], [-0.47, 5.25, 13.37], [1.72, 5.67, 13.44], [-4.38, 9.99, 13.44], [2.05, 3.46, 13.52], [0.85, 7.83, 13.6], [-11.35, 9.44, 13.61], [-7.82, 12.01, 13.68], [3.9, 8.62, 14.99], [-4.77, 13.08, 15.07], [-2.32, 6.71, 15.08], [-8.43, 10.47, 15.22], [4.58, 6.47, 15.31], [1.53, 2.16, 15.31], [-0.73, 2.48, 15.4], [2.32, 6.24, 15.54], [1.72, 8.49, 15.55], [-6.95, 12.95, 15.63], [-4.38, 9.57, 16.94], [2.2, 3.51, 17.02], [-0.85, 5.11, 17.03], [-11.21, 9.49, 17.1], [-1.72, 7.27, 17.18], [-7.82, 11.59, 17.18], [0.47, 7.7, 17.26], [5.11, 7.37, 17.34], [-6.58, 9.72, 17.35], [1.33, 5.53, 17.42], [-6.83, 12.86, 18.73], [1.33, 2.3, 18.81], [-4.05, 10.74, 18.82], [2.58, 6.61, 18.96], [-7.63, 8.63, 19.05], [-1.53, 4.32, 19.05], [-8.68, 10.65, 19.14], [-2.05, 6.52, 19.28], [-7.43, 14.96, 19.29], [0.73, 4.4, 19.37], [-7.42, 11.76, 20.7], [0.45, 7.52, 20.74], [-11.2, 9.87, 20.77], [-6.57, 9.57, 20.83], [-4.41, 10.0, 20.89], [1.77, 5.67, 20.88], [5.13, 7.77, 21.01], [-5.22, 12.19, 21.12], [-8.27, 13.79, 21.11], [-1.77, 7.68, 21.11], [0.91, 4.28, 22.43], [-7.75, 8.79, 22.59], [-8.4, 11.03, 22.53], [-5.38, 14.85, 22.81], [-10.63, 10.78, 22.82], [4.58, 6.57, 22.95], [2.31, 6.78, 22.84], [-3.79, 10.56, 22.97], [-1.35, 4.1, 23.0], [-9.93, 8.68, 23.13], [1.71, 5.16, 24.24], [5.34, 8.02, 24.6], [-6.81, 9.53, 24.44], [-8.19, 13.81, 24.54], [-7.75, 11.66, 24.65], [-1.85, 7.06, 24.44], [-5.52, 11.98, 24.81], [-10.04, 11.69, 24.78], [-0.47, 5.38, 24.7], [-4.7, 9.77, 24.74], [-2.2, 12.88, 7.58], [1.26, 8.84, 7.76], [0.77, 10.96, 7.64], [-2.51, 5.92, 7.8], [-1.51, 10.85, 7.94], [-4.55, 6.52, 7.97], [-6.71, 6.97, 7.84], [-0.66, 1.95, 8.15], [-4.29, 12.79, 8.12], [-0.79, 8.65, 8.19], [-7.43, 5.34, 9.29], [-3.91, 7.82, 9.53], [2.19, 9.44, 9.59], [-5.12, 5.22, 9.57], [1.35, 11.62, 9.68], [-4.76, 15.88, 9.6], [-2.56, 3.38, 9.82], [-0.97, 11.73, 9.86], [-3.52, 14.02, 9.82], [-1.69, 1.25, 9.93], [-9.89, 8.53, 11.24], [-4.78, 6.62, 11.36], [-7.1, 6.43, 11.31], [-3.51, 10.94, 11.5], [-4.56, 12.95, 11.58], [1.52, 8.63, 11.59], [-2.58, 6.33, 11.64], [1.0, 10.84, 11.81], [-1.32, 10.65, 11.81], [3.79, 8.7, 11.9], [-10.48, 7.41, 13.2], [-2.58, 3.23, 13.28], [-5.11, 5.57, 13.29], [-3.53, 13.88, 13.37], [-7.43, 5.67, 13.44], [-1.33, 1.36, 13.44], [-1.0, 12.09, 13.52], [-8.3, 7.83, 13.6], [-2.2, 9.44, 13.61], [-4.77, 3.38, 13.68], [-5.25, 8.62, 14.99], [-1.72, 4.45, 15.07], [-5.38, 15.34, 15.08], [0.73, 10.47, 15.22], [-4.58, 6.47, 15.31], [-1.53, 10.79, 15.31], [-3.78, 11.11, 15.4], [-6.83, 6.24, 15.54], [-7.43, 8.49, 15.55], [-3.9, 4.32, 15.63], [-1.33, 0.94, 16.94], [-0.85, 12.14, 17.02], [-3.9, 13.74, 17.03], [-2.05, 9.49, 17.1], [-4.77, 15.9, 17.18], [1.33, 11.59, 17.18], [-8.68, 7.7, 17.26], [-4.05, 7.37, 17.34], [2.58, 9.72, 17.35], [-1.72, 14.16, 17.42], [-3.78, 4.23, 18.73], [-1.72, 10.93, 18.81], [-1.0, 2.11, 18.82], [-6.58, 6.61, 18.96], [1.53, 8.63, 19.05], [-4.58, 12.95, 19.05], [0.47, 10.65, 19.14], [-5.11, 15.15, 19.28], [-4.38, 6.33, 19.29], [-2.32, 13.03, 19.37], [1.73, 11.72, 20.65], [-8.67, 7.55, 20.76], [-2.07, 9.84, 20.73], [2.57, 9.53, 20.86], [-1.31, 1.34, 20.91], [-7.45, 5.67, 20.92], [-4.07, 7.76, 20.99], [-2.2, 3.5, 21.04], [-5.28, 5.08, 21.05], [-4.77, 16.32, 21.16], [-2.19, 12.93, 22.51], [1.28, 8.69, 22.52], [0.64, 10.92, 22.45], [-2.36, 6.11, 22.64], [-1.6, 10.76, 22.75], [-4.66, 6.37, 22.82], [-6.84, 6.76, 22.89], [-0.72, 1.93, 23.02], [-4.38, 12.88, 23.17], [-0.93, 8.55, 23.18], [-1.28, 13.77, 24.4], [-3.94, 7.71, 24.46], [2.08, 9.33, 24.51], [-5.18, 4.97, 24.44], [1.14, 11.42, 24.44], [-4.71, 16.09, 24.61], [-2.78, 3.31, 24.42], [-1.11, 11.57, 24.74], [-3.37, 14.35, 24.84], [4.1, 9.93, 24.79], [-5.1, 7.1, 42.78], [-7.14, 8.53, 42.71], [-7.13, 8.54, 40.22], [-5.1, 7.1, 40.22], [-5.1, 7.1, 37.64], [-7.13, 8.54, 37.64], [-7.13, 8.54, 35.05], [-5.1, 7.1, 35.05], [-5.1, 7.1, 32.46], [-7.13, 8.54, 32.46], [-7.14, 8.5, 29.85], [-5.06, 7.11, 29.91], [-5.13, 7.07, 26.83], [-7.13, 8.49, 27.47], [-5.61, 10.7, 42.78], [-7.64, 12.13, 42.71], [-7.64, 12.14, 40.22], [-5.61, 10.7, 40.22], [-5.61, 10.7, 37.64], [-7.64, 12.14, 37.64], [-7.64, 12.14, 35.05], [-5.61, 10.7, 35.05], [-5.61, 10.7, 32.46], [-7.64, 12.14, 32.46], [-7.64, 12.14, 29.93], [-5.63, 10.69, 29.93], [-5.66, 10.78, 27.5], [-7.74, 11.97, 27.05], [-2.05, 11.42, 42.78], [-4.08, 12.85, 42.71], [-4.08, 12.86, 40.22], [-2.05, 11.42, 40.22], [-2.05, 11.42, 37.64], [-4.08, 12.86, 37.64], [-4.08, 12.86, 35.05], [-2.05, 11.42, 35.05], [-2.05, 11.42, 32.46], [-4.08, 12.86, 32.46], [-4.09, 12.87, 29.91], [-2.04, 11.39, 29.86], [-2.04, 11.49, 27.09], [-4.19, 12.86, 27.57], [-8.66, 6.38, 42.78], [-10.7, 7.81, 42.71], [-10.69, 7.82, 40.22], [-8.66, 6.38, 40.22], [-8.66, 6.38, 37.64], [-10.69, 7.82, 37.64], [-10.69, 7.82, 35.05], [-8.66, 6.38, 35.05], [-8.66, 6.38, 32.46], [-10.69, 7.82, 32.46], [-10.71, 7.76, 29.96], [-8.68, 6.38, 29.9], [-8.79, 6.32, 27.33], [-10.66, 7.84, 26.83], [-9.17, 9.98, 42.78], [1.0, 2.78, 42.71], [1.0, 2.79, 40.22], [-9.17, 9.98, 40.22], [-9.17, 9.98, 37.64], [1.0, 2.79, 37.64], [1.0, 2.79, 35.05], [-9.17, 9.98, 35.05], [-9.17, 9.98, 32.46], [1.0, 2.79, 32.46], [0.97, 2.78, 29.9], [-9.2, 9.94, 29.84], [-9.24, 9.95, 27.23], [0.88, 2.68, 27.54], [2.53, 4.94, 42.78], [0.49, 6.38, 42.71], [0.5, 6.39, 40.22], [2.53, 4.94, 40.22], [2.53, 4.94, 37.64], [0.49, 6.38, 37.64], [0.49, 6.38, 35.05], [2.53, 4.94, 35.05], [2.53, 4.94, 32.46], [0.49, 6.38, 32.46], [0.51, 6.37, 29.88], [2.52, 4.89, 29.88], [2.54, 4.88, 27.4], [0.54, 6.46, 27.38], [-6.12, 14.29, 42.78], [4.05, 7.1, 42.71], [4.06, 7.11, 40.22], [-6.12, 14.29, 40.22], [-6.12, 14.29, 37.64], [4.05, 7.1, 37.64], [4.05, 7.1, 35.05], [-6.12, 14.29, 35.05], [-6.12, 14.29, 32.46], [4.05, 7.1, 32.46], [4.05, 7.06, 29.89], [-6.14, 14.27, 29.99], [-6.27, 14.07, 26.75], [4.04, 6.94, 27.5], [-0.52, 0.63, 42.78], [-2.56, 2.06, 42.71], [-2.56, 2.07, 40.22], [-0.52, 0.63, 40.22], [-0.52, 0.63, 37.64], [-2.56, 2.07, 37.64], [-2.56, 2.07, 35.05], [-0.52, 0.63, 35.05], [-0.52, 0.63, 32.46], [-2.56, 2.07, 32.46], [-2.52, 2.06, 29.85], [-0.52, 0.57, 29.91], [-0.45, 0.44, 27.47], [-2.39, 1.86, 26.98], [-1.03, 4.22, 42.78], [-3.07, 5.66, 42.71], [-3.06, 5.67, 40.22], [-1.03, 4.22, 40.22], [-1.03, 4.23, 37.64], [-3.07, 5.66, 37.64], [-3.07, 5.66, 35.05], [-1.03, 4.23, 35.05], [-1.03, 4.23, 32.46], [-3.07, 5.66, 32.46], [-3.04, 5.71, 29.84], [-1.07, 4.23, 29.89], [-0.96, 4.28, 26.98], [-2.91, 5.91, 27.3], [-1.54, 7.82, 42.78], [-3.58, 9.25, 42.71], [-3.57, 9.26, 40.22], [-1.54, 7.82, 40.22], [-1.54, 7.82, 37.64], [-3.57, 9.26, 37.64], [-3.57, 9.26, 35.05], [-1.54, 7.82, 35.05], [-1.54, 7.82, 32.46], [-3.57, 9.26, 32.46], [-3.61, 9.28, 29.93], [-1.53, 7.89, 29.86], [-1.48, 7.95, 27.51], [-3.68, 9.48, 26.83], [2.02, 8.54, 42.78], [-0.02, 9.97, 42.71], [-0.01, 9.98, 40.22], [2.02, 8.54, 40.22], [2.02, 8.54, 37.64], [-0.01, 9.98, 37.64], [-0.01, 9.98, 35.05], [2.02, 8.54, 35.05], [2.02, 8.54, 32.46], [-0.01, 9.98, 32.46], [0.04, 10.05, 29.86], [2.04, 8.58, 29.87], [2.02, 8.48, 27.16], [0.15, 10.15, 27.38], [-4.59, 3.51, 42.78], [-6.63, 4.94, 42.71], [-6.62, 4.95, 40.22], [-4.59, 3.5, 40.22], [-4.59, 3.51, 37.64], [-6.62, 4.94, 37.64], [-6.62, 4.94, 35.05], [-4.59, 3.51, 35.05], [-4.59, 3.51, 32.46], [-6.62, 4.94, 32.46], [-6.63, 5.0, 29.83], [-4.54, 3.57, 29.76], [-4.53, 3.66, 27.35], [-6.69, 5.02, 27.14]], "largest_force_eV_per_A": 0.021}, "run_times": ["structure search with the learned potential PET-MAD and D3 (368 atoms): 531 s on 16 vCPUs (Intel Xeon).", "r²SCAN+rVV10 potentials and edges of a bulk crystal in our DFT code, 2 runs (2 to 40 atoms): 6 to 9 s each on 16 vCPUs (AMD EPYC, Intel Xeon).", "HSE06 band edges of a bulk crystal in our DFT code (40 atoms): 116 s on 60 vCPUs (AMD EPYC).", "HSE06 band edges of a bulk crystal in our DFT code (2 atoms): 6 s on 16 vCPUs (Intel Xeon).", "r²SCAN+rVV10 relaxation of a slab in our DFT code, 2 runs (368 atoms): 1,241 to 2,854 s each on 60 vCPUs (AMD EPYC, Intel Xeon).", "r²SCAN+rVV10 single point of a slab in our DFT code, 2 runs (368 atoms): 299 to 437 s each on 60 vCPUs (AMD EPYC, Intel Xeon).", "r²SCAN+rVV10 relaxation of a slab in our DFT code, 3 runs (168 to 200 atoms): 119 to 282 s each on 16 vCPUs (AMD EPYC).", "r²SCAN+rVV10 single point of a slab in our DFT code, 3 runs (168 to 200 atoms): 79 to 114 s each on 16 vCPUs (AMD EPYC, Intel Xeon)."]}